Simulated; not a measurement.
{"formula": "CmCoH4", "space_group": "Cmcm", "property": "effective masses", "method": {"name": "r²SCAN without spin–orbit coupling or phonons, as the bare bands' conductivity masses, averaged over each edge's carriers at 300 K", "program": "The DFT code and BoltzTraP2 26.3.1", "known_error": "We have no test on magnets or on f bands, whose masses depend strongly on the functional."}, "notes": ["A carrier's mass is the harmonic mean over directions.", "The distance to the next band is the least at one k-point, among the states within 0.1 eV of the edge.", "The masses are averaged over magnetic domains.", "The moments are held in their order, which a real crystal may have lost at 300 K. Another order, even of nearly the same energy, can halve or double a heavy mass.", "In reality an actinide's 5f bands are much changed by spin–orbit coupling and by correlation, which are left out, so the figures for any edge that is made of them are only a rough guide.", "The remaining notes are on the crystal's structure and ground state.", "Nearly all the compounds of Cm from which the hull is built are copies of like elements' compounds, so a missing competing phase is likelier than usual.", "r²SCAN can choose the wrong magnetic order, or give one to a crystal that really has none."], "caution": "Some of these results are doubtful; see the notes after them.", "values": {"electron_mass_mₑ": 1.2, "electron_masses_by_direction_mₑ": {"along c": 0.77, "along b": 1.4, "along a": 1.8}, "electron_density_of_states_mass_mₑ": 1.2, "effective_density_of_conduction_states_at_300_K_per_cm3": 3.2e+19, "distance_to_the_next_conduction_band_of_its_spin_eV": 0.2, "hole_mass_mₑ": 0.68, "hole_masses_by_direction_mₑ": {"along c": 0.4, "along a": 0.78, "along b": 1.6}, "hole_density_of_states_mass_mₑ": 0.82, "effective_density_of_valence_states_at_300_K_per_cm3": 1.9e+19, "distance_to_the_next_valence_band_of_its_spin_eV": 0.91}, "structure": {"cell": {"a": 3.661, "b": 11.773, "c": 4.834}, "sites": [["Cm", "4c", 0, 0.3673, 0.25], ["Co", "4c", 0, 0.0958, 0.25], ["H", "4a", 0, 0, 0], ["H", "4c", 0, 0.5906, 0.25], ["H", "8f", 0, 0.1932, 0.0046]], "relaxed_in": "r²SCAN", "starting_structure": "a guess, made by putting other elements into another crystal's structure, with its cell estimated from like compounds, by learned potentials and a fit to DFT's volumes"}, "ground_state": {"method": "r²SCAN", "program": "dft", "energy_above_hull_meV_per_atom": 0, "magnetic_order": "antiferromagnetic"}, "notes_on_the_results": {"notes": ["The gap of these bands, 0.44 eV, is well under HSE06's, 1.31, so their edges may be other states than the real ones, or have other shapes.", "The real crystal may be a metal, without these band edges.", "The magnetic cell is twice as large as the crystal's primitive cell. That folds the bands, so the next band can be the same one, brought from another wavevector.", "The remaining notes are on the crystal's structure and ground state.", "In its magnetic order, a distortion strains the crystal by up to 0.2% and shifts atoms by up to 0.01 Å, which is averaged out in the structure that is given.", "Without a U, the gap in r²SCAN of a compound with moments on an open d shell can be several times too narrow."]}, "run_times": {"this_property": ["r²SCAN single point with band energies, 6 runs (24 atoms, 192 k-points, spin-polarised): from 18 s (bands at 21 k-points) to 91 s (bands at 320 k-points) on 16 vCPUs, summing to 4.7 min.", "BoltzTraP2, band interpolation and Boltzmann transport (24 atoms, 6 bands, 587 irreducible k-points): 27 s on 4 vCPUs (Intel Xeon).", "Together these used 77 vCPU-minutes."]}}